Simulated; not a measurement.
{"formula": "Sr5Bi3H", "space_group": "I4/mcm", "property": "band gap", "method": {"name": "HSE06, without phonons or spin–orbit coupling, but for the values that name the coupling", "program": "dft", "known_error": "In our tests on 56 compounds of Tl, Pb or Bi, HSE06 without spin–orbit coupling missed the measured gap by 0.5 eV on average, and was usually too wide."}, "notes": ["The change that spin–orbit coupling makes to the gap is from HSE06 made self-consistent with it.", "The gap with the coupling is the one to compare with measurement.", "In our tests on 16 gaps under 4 eV, HSE06 with the coupling was 0.2 eV narrower than measured on average, and it can be 1 eV narrower in an ionic crystal.", "Coordinates of k are in the reciprocal axes of the conventional cell."], "values": {"band_gap_eV": 0.88, "gap_type": "indirect", "valence_top_at": "Γ", "conduction_bottom_at": "zone-boundary point k = (0.5, 0.5, 0)", "least_direct_gap_eV": 1.3, "least_direct_gap_at": "Γ", "band_gap_with_spin_orbit_eV": 0.4, "least_direct_gap_with_spin_orbit_eV": 0.87}, "structure": {"cell": {"a": 9.081, "c": 14.7}, "sites": [["Sr", "4c", 0, 0, 0], ["Sr", "16l", 0.1498, 0.6498, 0.1422], ["Bi", "4a", 0, 0, 0.25], ["Bi", "8h", 0.3454, 0.8454, 0], ["H", "4b", 0, 0.5, 0.25]], "relaxed_in": "r²SCAN+rVV10", "starting_structure": "a guess, made by putting other elements into another crystal's structure, and relaxing or resizing it with learned potentials"}, "ground_state": {"method": "r²SCAN+rVV10", "program": "dft", "energy_above_hull_meV_per_atom": 0, "band_gap_eV": 0.74, "band_gap_with_spin_orbit_eV": 0.33, "magnetic_order": "none"}, "run_times": {"this_property": ["HSE06 single point with band energies, 2 runs (18 atoms): 9 s (2×2×2 k-mesh, bands at 2 k-points) and 54 s (3×3×3 k-mesh, bands at 6 k-points) on 16 vCPUs.", "HSE06+SOC single point with band energies (18 atoms, 2×2×2 k-mesh, bands at 2 k-points): 37 s on 32 vCPUs (AMD EPYC).", "Together these used 37 vCPU-minutes."]}}